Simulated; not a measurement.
{"formula": "YZr4S8", "space_group": "R-3m", "property": "Bader charges", "method": {"name": "r²SCAN, with Bader's analysis of the density", "program": "our DFT code", "known_error": "In our tests on over 100 crystals, our DFT code's and VASP's mean charges of an element differed by 0.01 e in the median, and by about 0.3 e at most, in perchlorates, where our DFT code's match a calculation with all the electrons."}, "notes": ["Sites are numbered by element in the order of the structure's list, and are given only where an element's atoms differ by 0.05 e or more.", "A Bader charge is not an oxidation state: in a salt it's usually smaller, and in an alloy it also counts how the atoms share the space.", "Our own script averages the atoms' charges, and gives any maximum of the density on a bond between two like atoms of a non-metal or metalloid to those atoms.", "Electrons between the atoms, as in an electride, count as an atom's unless the density has a maximum there."], "structure": {"cell": {"a": 7.285, "c": 19.234}, "sites": [["Y", "3a", 0, 0, 0], ["Zr", "3b", 0, 0, 0.5], ["Zr", "9d", 0.5, 0, 0.5], ["S", "6c", 0, 0, 0.2426], ["S", "18h", 0.1647, 0.8353, 0.5798]], "relaxed_in": "r²SCAN", "starting_structure": "a guess, made by putting other elements into a known structure and scaling its cell"}, "values": {"mean_charges_e": {"Y": 1.97, "Zr": 2.02, "S": -1.26}, "charges_of_unlike_sites_e": {"Zr1": 1.97, "Zr2": 2.04, "S1": -1.16, "S2": -1.29}, "mean_basin_volumes_Å3": {"Y": 14.6, "Zr": 12.9, "S": 28.5}}, "ground_state": {"method": "r²SCAN", "program": "our DFT code", "energy_above_hull_meV_per_atom": 7, "magnetic_order": "none"}, "run_times": {"this_property": ["Our DFT code, r²SCAN single point with Bader charges (13 atoms, 7×7×7 k-mesh): 35 s on 4 vCPUs (Intel Xeon)."]}}